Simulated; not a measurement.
{"formula": "HfZr3Pd4", "space_group": "Pm", "property": "Bader charges", "method": {"name": "r²SCAN, with Bader's analysis of the density", "program": "our DFT code", "known_error": "In our tests on over 100 crystals, our DFT code's and VASP's mean charges of an element differed by 0.01 e in the median, and by about 0.3 e at most, in perchlorates, where our DFT code's match a calculation with all the electrons."}, "notes": ["A Bader charge is not an oxidation state: in a salt it's usually smaller, and in an alloy it also counts how the atoms share the space.", "Our own script averages the atoms' charges, and gives any maximum of the density on a bond between two like atoms of a non-metal or metalloid to those atoms.", "Electrons between the atoms, as in an electride, count as an atom's unless the density has a maximum there.", "The values leave out spin–orbit coupling."], "structure": {"cell": {"a": 5.404, "b": 4.419, "c": 6.327, "beta": 91.23}, "sites": [["Hf", "1a", 0, 0, 0], ["Zr", "1a", 0.2088, 0, 0.4975], ["Zr", "1b", 0.5057, 0.5, 0.8549], ["Zr", "1b", 0.7137, 0.5, 0.3522], ["Pd", "1a", 0.5113, 0, 0.1316], ["Pd", "1a", 0.7017, 0, 0.6314], ["Pd", "1b", 0.014, 0.5, 0.7282], ["Pd", "1b", 0.1984, 0.5, 0.2147]], "relaxed_in": "r²SCAN", "starting_structure": "a guess, made by putting other elements into another crystal's structure, and relaxing or resizing it with learned potentials"}, "values": {"mean_charges_e": {"Hf": 1.63, "Zr": 1.6, "Pd": -1.61}, "mean_basin_volumes_Å3": {"Hf": 14.7, "Zr": 14.7, "Pd": 23.0}}, "ground_state": {"method": "r²SCAN", "program": "our DFT code", "energy_above_hull_meV_per_atom": 14, "magnetic_order": "none"}, "run_times": {"this_property": ["Our DFT code, r²SCAN single point with Bader charges (8 atoms, 576 k-points): 24 s on 16 vCPUs (AMD EPYC)."]}}